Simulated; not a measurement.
{"reaction": "In(C5Me5)3 → In(C5Me5)2 + C5Me5", "what": "Loss of C5Me5 from tris(pentamethylcyclopentadienyl)indium as a radical, in the gas", "ligands": {"C5Me5": "pentamethylcyclopentadienyl"}, "about": "Each species is calculated as one uncharged molecule in vacuum, in its lowest form found, whatever its form in a real solid, liquid or vapour. Molecules are chosen to fill series, and some have never been made.", "series": ["Loss of C5Me5 from M(C5Me5)3 as a radical, in the gas", "Loss of X from InX3 as a radical, in the gas"], "method": {"program": "The DFT code, in Gaussian basis sets, with all electrons and scalar relativity (X2C).", "structures": "Shapes, conformers and spins were searched with the learned potential OrbMol-v2. The lowest few of each spin were then relaxed in PBE0-D3(BJ), which also gave the harmonic vibrations. That used x2c-TZVPPall on C and H, and the energies' basis on other atoms."}, "no_result": "No intact minimum of In(C5Me5)3 was found: in PBE0-D3(BJ) it rearranged as it relaxed, with 4 C–C bonds broken and 1 C–H bond broken and 5 C–C bonds formed and 1 C–H bond formed and 2 C–In bonds broken. No intact minimum of In(C5Me5)2 was found: in PBE0-D3(BJ) it rearranged as it relaxed, with 1 C–In bond broken.", "run_times": ["search over shapes, conformers and spins, with the learned potential OrbMol-v2, 3 runs (25 to 76 atoms): 55 to 302 s each on 4 vCPUs (AMD EPYC, Intel Xeon).", "PBE0-D3(BJ) relaxations and vibrations, in the DFT code (76 atoms): 136 s on one H200.", "PBE0-D3(BJ) relaxations and vibrations, in the DFT code (51 atoms): 274 s on 32 vCPUs (AMD EPYC).", "PBE0-D3(BJ) relaxations and vibrations, in the DFT code (25 atoms): 180 s on 8 vCPUs (AMD EPYC).", "single points in four functionals, with PBE0's charges and bond orders, in the DFT code (25 atoms): 133 s on 8 vCPUs (AMD EPYC)."]}